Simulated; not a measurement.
{"material": "amorphous Si₈₅Mg₁₅ oxide", "family": "silicate, aluminate and oxynitride glasses", "design": {"Al": 0, "Mg": 15, "Sr": 0, "La": 0, "Y": 0, "Sc": 0, "Ta": 0, "Ti": 0, "nitrogen": 0}, "nominal_atomic_percent": {"Si": 29.82, "Mg": 5.26, "O": 64.91}, "method": "One small cell of this glass, which a learned potential quenched from the melt. r²SCAN in the DFT code relaxed the atoms without spin, in a cell whose volume the potential had set, and HSE06 was run on the result. A gap lies between a cell's highest filled and lowest empty levels at Γ, so tail and defect states count. The formation energy is from the elements' crystals and O₂ and N₂ molecules, with no correction. The quench is many orders of magnitude faster than any real melt's, and the glass has no hydrogen or pores, so a deposited film may be denser or lighter. This composition may crystallise or unmix when it is really melted.", "check_against_measurements": "None of these values has been checked against measurements.", "atoms_in_the_cell": {"Mg": 5, "O": 53, "Si": 24}, "shows_crystalline_order": false, "formation_energy_ev_per_atom": -2.905, "r2scan_gap_ev": 5.082, "hse06_gap_ev": 6.184, "relaxation": {"converged": true, "steps": 7, "energy_change_ev": -0.11, "largest_force_left_ev_per_angstrom": 0.036}, "structure_from_the_learned_potential": {"cubic_cell_side_angstrom": 10.622, "positions_angstrom": {"Mg": [[6.243, 7.405, 8.563], [0.304, 5.164, 10.284], [8.817, 1.765, 10.124], [8.444, 5.09, 0.972], [7.506, 9.73, 9.812]], "O": [[9.305, 7.012, 3.667], [0.553, 2.692, 2.423], [0.648, 5.369, 4.109], [7.926, 2.231, 6.655], [4.591, 9.231, 1.728], [9.913, 9.886, 7.83], [6.332, 5.743, 4.14], [3.347, 9.905, 10.177], [1.658, 0.648, 1.082], [9.151, 4.419, 7.414], [2.759, 9.612, 4.888], [3.633, 7.309, 10.562], [9.08, 3.148, 0.814], [1.023, 0.345, 6.274], [3.953, 6.022, 5.481], [2.091, 3.401, 4.985], [4.648, 8.472, 6.283], [5.516, 2.271, 7.755], [1.309, 0.412, 9.029], [10.169, 1.911, 7.851], [6.716, 0.106, 2.314], [10.409, 5.818, 1.496], [7.616, 3.267, 9.082], [5.173, 10.134, 4.282], [1.633, 6.407, 8.983], [0.979, 0.437, 3.623], [5.773, 8.743, 9.988], [10.219, 7.319, 7.473], [8.809, 1.581, 2.894], [10.246, 3.245, 5.485], [9.045, 5.403, 9.79], [6.635, 8.262, 3.121], [4.095, 0.354, 6.71], [1.182, 3.611, 9.611], [6.851, 5.668, 8.237], [3.545, 4.675, 9.61], [4.587, 6.692, 2.83], [7.885, 8.451, 8.32], [4.129, 4.232, 3.535], [3.011, 2.787, 7.676], [0.32, 8.825, 4.715], [2.153, 7.548, 6.711], [3.032, 1.931, 3.02], [7.465, 0.816, 8.934], [9.126, 4.328, 3.062], [4.393, 2.452, 5.365], [8.961, 9.619, 3.2], [6.988, 6.15, 1.483], [1.066, 5.185, 6.679], [3.225, 1.973, 10.087], [8.641, 8.616, 5.751], [8.685, 0.059, 0.638], [4.182, 6.735, 8.094]], "Si": [[7.063, 2.081, 8.053], [4.199, 9.862, 5.535], [4.197, 1.976, 6.902], [5.718, 9.582, 2.856], [3.262, 6.252, 9.394], [9.389, 2.946, 6.812], [1.024, 6.611, 7.42], [3.411, 2.976, 4.203], [0.842, 4.324, 5.319], [2.689, 3.282, 9.24], [0.341, 0.47, 7.736], [9.397, 8.513, 4.299], [4.686, 5.63, 4.077], [6.276, 6.716, 2.765], [3.725, 7.182, 6.571], [9.561, 2.898, 2.335], [10.084, 5.709, 3.064], [1.573, 1.421, 2.503], [8.115, 4.82, 8.622], [2.39, 0.583, 10.246], [1.246, 10.123, 4.892], [9.129, 8.544, 7.321], [4.365, 8.794, 0.163], [8.344, 0.15, 2.233]]}}, "structure_relaxed_by_dft": {"cubic_cell_side_angstrom": 10.622, "positions_angstrom": {"Mg": [[6.287, 7.395, 8.591], [0.304, 5.112, 10.331], [8.594, 1.808, 10.252], [8.432, 5.155, 0.962], [7.517, 9.728, 9.842]], "O": [[9.307, 7.022, 3.671], [0.495, 2.695, 2.402], [0.66, 5.392, 4.119], [7.962, 2.184, 6.63], [4.593, 9.229, 1.733], [9.935, 9.912, 7.781], [6.341, 5.733, 4.112], [3.35, 9.9, 10.188], [1.646, 0.701, 1.041], [9.13, 4.41, 7.369], [2.74, 9.602, 4.843], [3.67, 7.293, 10.552], [8.992, 3.195, 0.881], [1.061, 0.374, 6.237], [3.984, 5.995, 5.48], [2.113, 3.435, 5.006], [4.641, 8.466, 6.234], [5.55, 2.232, 7.698], [1.356, 0.42, 8.986], [10.227, 1.934, 7.795], [6.685, 0.111, 2.343], [10.385, 5.802, 1.517], [7.63, 3.243, 9.043], [5.136, 10.175, 4.288], [1.671, 6.386, 8.982], [0.942, 0.42, 3.573], [5.782, 8.742, 9.999], [10.249, 7.328, 7.5], [8.778, 1.589, 2.944], [10.264, 3.241, 5.455], [9.071, 5.373, 9.771], [6.589, 8.271, 3.179], [4.058, 0.325, 6.729], [1.232, 3.613, 9.606], [6.873, 5.664, 8.238], [3.597, 4.673, 9.578], [4.578, 6.668, 2.83], [7.937, 8.44, 8.372], [4.158, 4.21, 3.528], [3.042, 2.779, 7.664], [0.29, 8.838, 4.751], [2.174, 7.518, 6.698], [2.981, 1.948, 3.012], [7.469, 0.794, 8.931], [9.103, 4.345, 3.133], [4.382, 2.385, 5.331], [8.927, 9.619, 3.24], [6.995, 6.241, 1.472], [1.046, 5.173, 6.703], [3.269, 1.965, 10.058], [8.622, 8.57, 5.783], [8.631, 0.087, 0.695], [4.222, 6.75, 8.08]], "Si": [[7.093, 2.046, 8.015], [4.165, 9.863, 5.527], [4.203, 1.951, 6.88], [5.694, 9.586, 2.883], [3.303, 6.247, 9.373], [9.401, 2.938, 6.782], [1.047, 6.608, 7.436], [3.407, 2.971, 4.193], [0.847, 4.334, 5.325], [2.728, 3.281, 9.226], [0.374, 0.499, 7.7], [9.376, 8.507, 4.327], [4.705, 5.614, 4.069], [6.266, 6.732, 2.767], [3.747, 7.166, 6.554], [9.498, 2.924, 2.387], [10.075, 5.705, 3.088], [1.529, 1.441, 2.476], [8.131, 4.807, 8.598], [2.411, 0.594, 10.227], [1.23, 10.134, 4.866], [9.154, 8.552, 7.339], [4.375, 8.792, 0.172], [8.311, 0.164, 2.292]]}}, "run_times": ["a learned potential's quench at 7 K/ps in LAMMPS, 4 melts to a run, 4 runs (399 atoms): 3,526 to 4,240 s each on 4 vCPUs (AMD EPYC, Intel Xeon).", "a learned potential's quench of 6 small cells in LAMMPS (80 atoms): 248 s on 4 vCPUs (AMD EPYC).", "r²SCAN relaxation, 6 runs (80 to 82 atoms): 22 to 57 s each on 16 vCPUs (AMD EPYC).", "r²SCAN single point, 6 runs (80 to 82 atoms): 6 to 34 s each on 16 vCPUs (AMD EPYC, Intel Xeon).", "HSE06 single point, 6 runs (80 to 82 atoms): 16 to 47 s each on 16 vCPUs (AMD EPYC, Intel Xeon)."]}